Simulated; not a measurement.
{"material": "Fm-3m HfO₂(110) on Pnma Sr₃GeO(100)", "family": "junctions of semiconductors and insulators", "design": {"substrate": "Sr3GeO", "film": "HfO2 Fm-3m", "fit": 1}, "method": "One abrupt interface between two stoichiometric slabs in vacuum, at 0 K, with the film strained to the substrate. Indices are on the axes of each space group's standard setting. Each crystal was relaxed beforehand in r²SCAN+rVV10 in VASP. The learned potential PET-MAD ranked its faces and endings, and with D3 chose the arrangement, and but for magnetic metals and some other magnets set the film's thinning and inner displacements and each slab's far face, which DFT holds as they are. r²SCAN+rVV10 in our DFT code (PAW, 480 eV, dipole correction) relaxed up to 6 Å on each side of the interface, and the same atoms of each slab alone, for up to three pairs of endings. The values are those of the pair with the highest work of separation less the cost of its two cuts, which is the potential's less what the bare slabs gain in DFT. Band edges are those of the unstrained bulk crystals in HSE06, plus any spin–orbit shift from r²SCAN in VASP, lined up by the atoms' potentials in each slab's middle, and followed to the interface along any field there.", "check_against_measurements": {"summary": "The valence offsets were compared with published measurements on 103 pairs, whatever face was measured, and the conduction offsets on 40, many of them derived from measured gaps. They were 0.91 and 0.93 eV off (root mean square). Half of the valence offsets were within 0.38 eV, but 19 missed by over 1 eV, and the worst by 3.9 eV. Sorted afterwards, those with a face that is said to be made neutral by a partly filled plane, or with a warning of a field, did no better than predicting no change, and those with a gap of over 6 eV were about 1.2 eV off. The work and the dipole are unchecked. About a fifth of the library was added after this comparison: most of its magnets, ordered alloys and semimetals, every crystal of over 24 atoms, and those with Pr, Nd or a noble gas.", "properties": {"valence offset": {"bar": "missed, with a mean error in a change of 0.92 eV, against a bar of 0.35 and 1.76 for predicting no change", "least_change_taken_as_resolved": "0.95 eV"}, "conduction offset": {"bar": "missed, with a mean error in a change of 0.70 eV, against a bar of 0.35 and 1.42 for predicting no change", "least_change_taken_as_resolved": "0.95 eV"}}}, "known_limit": "Our DFT code often warns that a k-mesh, which is shifted off Γ, lacks the crystal's symmetry. For 107 bulk crystals with that warning, the HSE06 gaps were within 0.1 eV of VASP's. Its effect on the slabs is untested.", "warnings": ["Nothing tests how far the two crystals would react in time, or whether this interface could be grown. Other faces, endings or oxygen contents can give very different values."], "caution": "Some of these results are doubtful; see the notes after them.", "substrate": {"formula": "Sr3GeO", "space_group": "Pnma", "lattice_lengths_A": [7.117, 10.069, 7.128], "face": "(100)", "cells_in_the_ending": 1, "outer_planes_before_relaxing": "Sr₂, Sr₂Ge₂O₂ at 1.6 Å", "on_the_relaxed_bare_face": "each element's outermost atom lies at a depth of 0.0 Å for Sr, 1.3 Å for O and 1.5 Å for Ge", "hse06_gap_eV": 0.66, "r2scan_rvv10_gap_without_spin_orbit_coupling_eV": 0.51, "spin_orbit_coupling_included": true, "bare_ionisation_energy_eV": 1.98, "bare_electron_affinity_eV": 1.32}, "film": {"formula": "HfO2", "space_group": "Fm-3m", "lattice_lengths_A": [5.038, 5.038, 5.038], "face": "(110)", "cells_in_the_ending": 1, "outer_planes_before_relaxing": "HfO₂, HfO₂ at 1.8 Å", "on_the_relaxed_bare_face": "each element's outermost atom lies at a depth of 0.0 Å for O and 0.3 Å for Hf", "note": "The lattice lengths are the unstrained crystal's, and the bare levels the strained film's.", "hse06_gap_eV": 5.43, "r2scan_rvv10_gap_without_spin_orbit_coupling_eV": 4.29, "spin_orbit_coupling_included": true, "bare_ionisation_energy_eV": 6.61, "bare_electron_affinity_eV": 1.17}, "fit": "4 cells of HfO₂(110) on 1 of Sr₃GeO(100), with [1-10] along [001], in 71.8 Å² and 202 atoms; the film is strained by +0.1% and −0.1% in the plane and +0.1% along its normal", "values": {"valence_offset_eV": -4.45, "conduction_offset_eV": 0.33, "work_of_separation_J_per_m2": 1.22, "shortest_distance_across_A": 2.46, "interface_dipole_eV": 0.18, "alignment": "straddling (type I), with the lower conduction edge in Sr₃GeO and the higher valence edge in Sr₃GeO"}, "standard_errors": {}, "definitions": {"valence_offset_eV": "The film's valence edge less the substrate's.", "conduction_offset_eV": "The film's conduction edge less the substrate's.", "work_of_separation_J_per_m2": "The energy to part the interface into two relaxed slabs, with the film still strained.", "shortest_distance_across_A": "The shortest distance between an atom of the substrate and one of the film.", "interface_dipole_eV": "How far joining raises the film's levels against the substrate's, from where a common vacuum level puts them."}, "search": ["the learned potential PET-MAD, with D3's dispersion, relaxed 32 placings of 2 pairs of endings, and has a work of separation of 1.49 J/m² for this one", "Sr₃GeO ends, before relaxing and in one cell of its face, in Sr₂, Sr₂Ge₂O₂ at 1.6 Å", "HfO₂ ends, before relaxing and in one cell of its face, in HfO₂, HfO₂ at 1.8 Å"], "other_endings": ["in the same DFT with Sr₃GeO ending in Sr, Sr at 0.3 Å, Sr₂Ge₂O₂ at 2.0 Å (the cut goes through a plane of Sr₂, and leaves it partly filled, with Sr), which ranks 0.29 J/m² behind: valence offset −4.14 eV, conduction offset +0.64 eV, dipole +0.53 eV and work of separation 0.98 J/m², with a bare ionisation energy of 1.94 eV for Sr₃GeO and O–Sr nearest across (its joined cell's furthest atom, of Sr, moved 0.97 Å)"], "bonding": "shortest distance across 2.46 Å (O–Sr, the film's atom first); contacts within 1.17 times their covalent radii and 0.7 Å of both atoms' shortest: O–Sr 11.1 per nm² at 2.46–2.63 Å, Hf–Ge 2.8 per nm² at 3.11–3.21 Å", "structure": {"cell_A": [[7.128, 0.0, 0.0], [0.0, 10.069, 0.0], [0.0, 0.0, 57.6]], "symbols": "Sr Sr Ge Sr O O Sr Ge Sr Sr Sr Sr Ge Sr O O Sr Ge Sr Sr Sr Sr Ge Sr O O Sr Ge Sr Sr Sr Sr Ge Sr O O Sr Ge Sr Sr Sr Sr Ge Sr O O Sr Ge Sr Sr Sr Sr Ge Sr O O Sr Ge Sr Sr Sr Sr Ge Sr O O Sr Ge Sr Sr Hf O O Hf O O Hf O O Hf O O Hf O O Hf O O Hf O O Hf O O Hf O O Hf O O Hf O O Hf O O Hf O O Hf O O Hf O O Hf O O Hf O O Hf O O Hf O O Hf O O Hf O O Hf O O Hf O O Hf O O Hf O O Hf O O Hf O O Hf O O Hf O O Hf O O Hf O O Hf O O Hf O O Hf O O Hf O O Hf O O Hf O O Hf O O Hf O O Hf O O Hf O O Hf O O Hf O O Hf O O", "substrate_atoms": 70, "positions_from_the_learned_potential_A": [[1.28, 0.06, 6.93], [1.28, 4.98, 6.92], [0.22, 7.55, 8.34], [3.94, 2.52, 8.0], [3.37, 0.06, 8.22], [3.37, 4.97, 8.22], [3.49, 7.55, 8.25], [0.11, 2.52, 8.45], [5.58, 9.89, 9.68], [5.58, 5.21, 9.68], [2.05, 0.26, 10.29], [2.05, 4.78, 10.29], [3.64, 7.55, 11.64], [6.74, 2.52, 11.77], [7.12, 0.01, 11.78], [7.12, 5.02, 11.78], [0.34, 7.55, 11.75], [3.58, 2.52, 11.95], [5.17, 9.77, 13.37], [5.17, 5.33, 13.37], [1.61, 0.29, 13.71], [1.61, 4.74, 13.71], [7.1, 7.55, 15.21], [3.97, 2.52, 15.28], [3.56, 0.0, 15.32], [3.56, 5.03, 15.32], [3.16, 7.55, 15.37], [0.03, 2.52, 15.44], [5.52, 9.77, 16.93], [5.52, 5.33, 16.93], [1.95, 0.29, 17.27], [1.95, 4.74, 17.27], [3.59, 7.55, 18.76], [6.72, 2.52, 18.84], [0.0, 0.0, 18.88], [0.0, 5.03, 18.88], [0.41, 7.55, 18.93], [3.54, 2.52, 19.0], [5.17, 9.77, 20.49], [5.17, 5.33, 20.49], [1.61, 0.29, 20.83], [1.61, 4.74, 20.83], [7.1, 7.55, 22.32], [3.97, 2.52, 22.39], [3.56, 0.0, 22.44], [3.56, 5.03, 22.44], [3.16, 7.55, 22.48], [0.03, 2.52, 22.56], [5.52, 9.77, 24.05], [5.52, 5.33, 24.05], [1.95, 0.29, 24.39], [1.95, 4.74, 24.39], [3.55, 7.55, 25.72], [6.82, 2.52, 26.08], [0.0, 10.05, 25.98], [0.0, 5.05, 25.98], [0.38, 7.55, 26.08], [3.58, 2.52, 25.97], [5.0, 9.84, 27.46], [5.0, 5.26, 27.46], [1.45, 0.13, 28.17], [1.45, 4.92, 28.16], [7.05, 7.58, 29.51], [3.37, 2.53, 29.64], [3.58, 10.04, 29.32], [3.58, 5.06, 29.32], [3.14, 7.56, 29.74], [6.99, 2.54, 29.61], [5.56, 0.06, 30.92], [5.58, 5.13, 30.91], [1.41, 2.35, 50.42], [6.76, 1.14, 50.68], [6.76, 8.6, 50.67], [6.76, 9.9, 49.02], [1.41, 8.65, 48.85], [4.98, 1.08, 48.85], [4.97, 2.35, 47.0], [6.76, 1.1, 47.07], [6.76, 8.65, 47.07], [6.76, 9.91, 45.28], [4.97, 8.65, 45.28], [1.41, 1.1, 45.28], [4.97, 2.36, 43.5], [6.76, 1.1, 43.5], [6.76, 8.65, 43.5], [6.76, 9.91, 41.72], [4.97, 8.65, 41.72], [4.97, 1.1, 41.72], [4.97, 2.36, 39.93], [6.76, 1.1, 39.93], [6.76, 8.65, 39.93], [6.76, 9.91, 38.15], [4.97, 8.65, 38.15], [4.97, 1.1, 38.15], [4.95, 2.38, 36.4], [6.7, 1.14, 36.23], [6.92, 8.7, 36.33], [6.88, 9.96, 34.49], [5.06, 8.9, 34.81], [4.6, 1.45, 34.52], [4.83, 2.72, 33.01], [6.57, 1.27, 32.91], [6.6, 8.79, 32.72], [1.41, 7.39, 50.42], [6.76, 6.18, 50.68], [6.76, 3.57, 50.67], [6.76, 4.87, 49.02], [1.41, 3.62, 48.85], [4.98, 6.12, 48.85], [4.97, 7.39, 47.0], [6.76, 6.13, 47.07], [6.76, 3.61, 47.07], [6.76, 4.87, 45.28], [4.97, 3.61, 45.28], [1.41, 6.13, 45.28], [4.97, 7.39, 43.5], [6.76, 6.13, 43.5], [6.76, 3.61, 43.5], [6.76, 4.87, 41.72], [4.97, 3.61, 41.72], [4.97, 6.13, 41.72], [4.97, 7.39, 39.93], [6.76, 6.13, 39.93], [6.76, 3.61, 39.93], [6.76, 4.87, 38.15], [4.97, 3.61, 38.15], [4.97, 6.13, 38.15], [4.96, 7.41, 36.41], [6.69, 6.17, 36.23], [6.94, 3.66, 36.31], [6.89, 4.91, 34.49], [5.07, 3.86, 34.81], [4.58, 6.49, 34.54], [4.81, 7.75, 33.04], [6.55, 6.3, 32.92], [6.62, 3.77, 32.72], [4.98, 2.35, 50.42], [3.19, 1.14, 50.68], [3.19, 8.6, 50.67], [3.19, 9.9, 49.02], [4.98, 8.65, 48.85], [1.41, 1.08, 48.85], [1.41, 2.35, 47.0], [3.19, 1.1, 47.07], [3.19, 8.65, 47.07], [3.19, 9.91, 45.28], [1.41, 8.65, 45.28], [4.97, 1.1, 45.28], [1.41, 2.36, 43.5], [3.19, 1.1, 43.5], [3.19, 8.65, 43.5], [3.19, 9.91, 41.72], [1.41, 8.65, 41.72], [1.41, 1.1, 41.72], [1.41, 2.36, 39.93], [3.19, 1.1, 39.93], [3.19, 8.65, 39.93], [3.19, 9.91, 38.15], [1.41, 8.65, 38.15], [1.41, 1.1, 38.15], [1.41, 2.34, 36.45], [3.19, 1.1, 36.45], [3.09, 8.65, 36.28], [3.2, 9.99, 34.61], [1.45, 8.8, 34.24], [1.52, 1.24, 34.44], [1.1, 2.43, 32.67], [3.06, 2.09, 32.06], [3.82, 9.49, 32.74], [4.98, 7.39, 50.42], [3.19, 6.18, 50.68], [3.19, 3.57, 50.67], [3.19, 4.87, 49.02], [4.98, 3.62, 48.85], [1.41, 6.12, 48.85], [1.41, 7.39, 47.0], [3.19, 6.13, 47.07], [3.19, 3.61, 47.07], [3.19, 4.87, 45.28], [1.41, 3.61, 45.28], [4.97, 6.13, 45.28], [1.41, 7.39, 43.5], [3.19, 6.13, 43.5], [3.19, 3.61, 43.5], [3.19, 4.87, 41.72], [1.41, 3.61, 41.72], [1.41, 6.13, 41.72], [1.41, 7.39, 39.93], [3.19, 6.13, 39.93], [3.19, 3.61, 39.93], [3.19, 4.87, 38.15], [1.41, 3.61, 38.15], [1.41, 6.13, 38.15], [1.4, 7.38, 36.45], [3.18, 6.13, 36.45], [3.09, 3.61, 36.28], [3.21, 4.95, 34.61], [1.48, 3.76, 34.2], [1.5, 6.27, 34.46], [1.08, 7.46, 32.71], [3.02, 7.11, 32.13], [3.85, 4.47, 32.74]], "relaxed_positions_A": [[1.28, 0.06, 6.93], [1.28, 4.98, 6.92], [0.22, 7.55, 8.34], [3.94, 2.52, 8.0], [3.37, 0.06, 8.22], [3.37, 4.97, 8.22], [3.49, 7.55, 8.25], [0.11, 2.52, 8.45], [5.58, 9.89, 9.68], [5.58, 5.21, 9.68], [2.05, 0.26, 10.29], [2.05, 4.78, 10.29], [3.64, 7.55, 11.64], [6.74, 2.52, 11.77], [7.12, 0.01, 11.78], [7.12, 5.02, 11.78], [0.34, 7.55, 11.75], [3.58, 2.52, 11.95], [5.17, 9.77, 13.37], [5.17, 5.33, 13.37], [1.61, 0.29, 13.71], [1.61, 4.74, 13.71], [7.1, 7.55, 15.21], [3.97, 2.52, 15.28], [3.56, 0.0, 15.32], [3.56, 5.03, 15.32], [3.16, 7.55, 15.37], [0.03, 2.52, 15.44], [5.52, 9.77, 16.93], [5.52, 5.33, 16.93], [1.95, 0.29, 17.27], [1.95, 4.74, 17.27], [3.59, 7.55, 18.76], [6.72, 2.52, 18.84], [0.0, 0.0, 18.88], [0.0, 5.03, 18.88], [0.41, 7.55, 18.93], [3.54, 2.52, 19.0], [5.17, 9.77, 20.49], [5.17, 5.33, 20.49], [1.61, 0.29, 20.83], [1.61, 4.74, 20.83], [7.1, 7.55, 22.32], [3.97, 2.52, 22.39], [3.56, 0.0, 22.44], [3.56, 5.03, 22.44], [3.16, 7.55, 22.48], [0.03, 2.52, 22.56], [5.52, 9.77, 24.05], [5.52, 5.33, 24.05], [1.95, 0.29, 24.39], [1.95, 4.74, 24.39], [3.53, 7.55, 25.84], [6.84, 2.52, 26.01], [0.01, 10.05, 26.01], [0.01, 5.05, 26.01], [0.34, 7.55, 26.0], [3.55, 2.52, 26.06], [5.02, 9.88, 27.45], [5.01, 5.21, 27.45], [1.51, 0.12, 28.13], [1.5, 4.93, 28.13], [7.07, 7.58, 29.63], [3.38, 2.52, 29.63], [3.62, 10.05, 29.33], [3.62, 5.06, 29.33], [3.2, 7.56, 29.7], [7.04, 2.55, 29.71], [5.6, 0.06, 30.88], [5.6, 5.12, 30.88], [1.43, 2.38, 50.39], [6.78, 1.17, 50.64], [6.78, 8.63, 50.64], [6.78, 9.93, 48.99], [1.43, 8.68, 48.82], [4.99, 1.11, 48.82], [4.99, 2.38, 46.97], [6.78, 1.12, 47.04], [6.78, 8.67, 47.04], [6.77, 9.93, 45.25], [4.99, 8.67, 45.25], [1.43, 1.12, 45.25], [4.99, 2.38, 43.47], [6.77, 1.12, 43.47], [6.78, 8.67, 43.47], [6.77, 9.93, 41.69], [4.99, 8.67, 41.69], [4.99, 1.12, 41.69], [4.99, 2.38, 39.9], [6.77, 1.12, 39.9], [6.78, 8.67, 39.9], [6.77, 9.93, 38.12], [4.99, 8.67, 38.12], [4.99, 1.12, 38.12], [4.98, 2.41, 36.34], [6.7, 1.13, 36.21], [6.92, 8.68, 36.34], [6.92, 9.94, 34.46], [5.1, 8.94, 34.79], [4.53, 1.52, 34.5], [4.83, 2.71, 32.94], [6.57, 1.28, 32.95], [6.64, 8.82, 32.72], [1.43, 7.41, 50.39], [6.78, 6.2, 50.64], [6.78, 3.59, 50.64], [6.78, 4.9, 48.99], [1.43, 3.64, 48.82], [4.99, 6.14, 48.82], [4.99, 7.41, 46.97], [6.78, 6.16, 47.04], [6.78, 3.64, 47.04], [6.77, 4.9, 45.25], [4.99, 3.64, 45.25], [1.43, 6.16, 45.25], [4.99, 7.42, 43.47], [6.77, 6.16, 43.47], [6.78, 3.64, 43.47], [6.77, 4.9, 41.69], [4.99, 3.64, 41.69], [4.99, 6.16, 41.69], [4.99, 7.42, 39.9], [6.77, 6.16, 39.9], [6.78, 3.64, 39.9], [6.77, 4.9, 38.12], [4.99, 3.64, 38.12], [4.99, 6.16, 38.12], [4.98, 7.44, 36.34], [6.7, 6.16, 36.21], [6.93, 3.64, 36.33], [6.93, 4.89, 34.47], [5.1, 3.9, 34.8], [4.52, 6.56, 34.51], [4.81, 7.75, 32.95], [6.55, 6.31, 32.96], [6.65, 3.79, 32.72], [4.99, 2.38, 50.39], [3.21, 1.17, 50.64], [3.21, 8.63, 50.64], [3.21, 9.93, 48.99], [4.99, 8.68, 48.82], [1.43, 1.11, 48.82], [1.43, 2.38, 46.97], [3.21, 1.12, 47.04], [3.21, 8.67, 47.04], [3.21, 9.93, 45.25], [1.43, 8.67, 45.25], [4.99, 1.12, 45.25], [1.43, 2.38, 43.47], [3.21, 1.12, 43.47], [3.21, 8.67, 43.47], [3.21, 9.93, 41.69], [1.43, 8.67, 41.69], [1.43, 1.12, 41.69], [1.43, 2.38, 39.9], [3.21, 1.12, 39.9], [3.21, 8.67, 39.9], [3.21, 9.93, 38.12], [1.43, 8.67, 38.12], [1.43, 1.12, 38.12], [1.44, 2.36, 36.33], [3.22, 1.1, 36.44], [3.12, 8.66, 36.28], [3.22, 9.99, 34.58], [1.48, 8.72, 34.29], [1.53, 1.19, 34.44], [1.07, 2.42, 32.59], [3.05, 2.1, 32.08], [3.84, 9.51, 32.73], [4.99, 7.41, 50.39], [3.21, 6.2, 50.64], [3.21, 3.59, 50.64], [3.21, 4.9, 48.99], [4.99, 3.64, 48.82], [1.43, 6.14, 48.82], [1.43, 7.41, 46.97], [3.21, 6.16, 47.04], [3.21, 3.64, 47.04], [3.21, 4.9, 45.25], [1.43, 3.64, 45.25], [4.99, 6.16, 45.25], [1.43, 7.42, 43.47], [3.21, 6.16, 43.47], [3.21, 3.64, 43.47], [3.21, 4.9, 41.69], [1.43, 3.64, 41.69], [1.43, 6.16, 41.69], [1.43, 7.42, 39.9], [3.21, 6.16, 39.9], [3.21, 3.64, 39.9], [3.21, 4.9, 38.12], [1.43, 3.64, 38.12], [1.43, 6.16, 38.12], [1.44, 7.4, 36.34], [3.21, 6.14, 36.44], [3.12, 3.63, 36.28], [3.23, 4.95, 34.57], [1.49, 3.69, 34.28], [1.53, 6.23, 34.45], [1.06, 7.45, 32.63], [3.02, 7.13, 32.12], [3.86, 4.48, 32.73]], "largest_force_eV_per_A": 0.04}, "notes_on_the_results": {"warnings": ["The joined cell has rearranged, moving an atom of O in HfO₂ by 1.2 Å, and another search could end elsewhere."]}, "run_times": ["structure search with the learned potential PET-MAD and D3 (202 atoms): 476 s on 16 vCPUs (Intel Xeon).", "r²SCAN+rVV10 potentials and edges of a bulk crystal in our DFT code, 2 runs (3 to 20 atoms): 7 to 9 s each on 16 vCPUs (AMD EPYC, Intel Xeon).", "HSE06 band edges of a bulk crystal in our DFT code (20 atoms): 9 s on 60 vCPUs (AMD EPYC).", "HSE06 band edges of a bulk crystal in our DFT code (3 atoms): 8 s on 16 vCPUs (Intel Xeon).", "r²SCAN+rVV10 relaxation of a slab in our DFT code, 5 runs (70 to 202 atoms): 78 to 1,239 s each on 16 vCPUs (AMD EPYC).", "r²SCAN+rVV10 single point of a slab in our DFT code, 5 runs (70 to 202 atoms): 62 to 567 s each on 16 vCPUs (AMD EPYC, Intel Xeon)."]}